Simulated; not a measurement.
{"title": "I dissolved in Mo₂C, between its sites and at its vacancies", "series": ["I in conducting carbides, at vacancies", "I in conducting carbides, between the sites", "Light impurities in Mo₂C, at C vacancies", "Light impurities in Mo₂C, at Mo vacancies", "Light impurities in Mo₂C, between the sites"], "method": "Plane-wave PAW DFT in VASP 6.6.1, in a neutral periodic cell of the ideal crystal, of fixed size, with no spin–orbit coupling. The supercells have no spin, though PBEsol tested the guest's main structures for a moment. The learned potentials PET-OMat-S 1.0 and PET-MAD-S 1.6 proposed structures and shaped the optimiser's steps, and give none of the values. r²SCAN relaxed them with quicker settings: a coarse 2×2×2 k-mesh, a smearing of 0.2 eV, a cutoff of 400 eV, and softer PAW datasets, some with fewer semicore shells. Those also gave the guest's force constants, by central differences with the host held still. Its final energies are single points at 500 eV, with the recommended or harder datasets, on a 5×5×4 mesh in the coarse mesh's density (Harris's energy), extrapolated from a smearing of 0.1 eV to none. For those each structure was given any symmetry that it had within 0.1 Å, and stretched to those datasets' lattice, which was relaxed at 800 eV. r²SCAN+rVV10, PBEsol and RPBE gave single points at those structures on the coarse mesh, stretched to each one's own lattice (for r²SCAN+rVV10 only to first order, by the pressure), and take r²SCAN's correction for the mesh and its force constants. Each relaxed its own gases and elements.", "search": "Each potential relaxed the guest from starts all over the crystal and within 2.8 Å of each vacancy, and shook the lowest forms. Forms with a neighbour of another element in the vacancy, and the guest at that neighbour's site, were also sought. r²SCAN screened the unlike low ones by single points, and relaxed the likeliest. A lower form can be missed, and the guest meets no other defect or guest. Twenty random cases were searched again, harder and from another seed but with the same potentials. They gave no lower interstitial, and one trap that was 0.04 eV lower. ", "definitions": "A solution energy is that of putting one guest atom in the crystal, in the lowest form found, and is positive where that costs energy. It's static unless it has the zero-point energies, of the guest and the gas alone. At a vacancy the guest may take the empty site or lie beside it, and the removed atom joins its own pure element (diamond; body-centred cubic Mo), so those energies are lower in a crystal that is poor in that element, and the sites are not for one equilibrium. A binding energy is that gained when an interstitial guest meets a vacancy that is already there. A solubility is the guests per host atom in equilibrium with 1 bar of each named gas, for an ideal gas and guests that don't meet. Above about −2 it only says how far the guest's activity must fall for the solution to be dilute, and any compound that the guest forms with the host would cap it. Values at a temperature count the guest's own harmonic vibrations and its equivalent places, but not the host's vibrations, expansion, melting or changes of phase, which can be worth a decade or two. A relaxation volume is the defect's swelling of the crystal at a fixed shape: the rise in the cell's pressure times its volume, over the bulk modulus for an even scaling of the perfect crystal. A free crystal's can differ much where the crystal is anisotropic or its atoms shift under pressure, and a small one even in sign. The strain energy is roughly what the even swelling would release, and hasn't been taken off.", "known_errors": "We found no sound measurement for this sort of guest and host, so these values are unchecked. In tests, a still finer mesh moved solution and binding energies by up to 0.07 eV (6%) in eight cases, harder datasets at 600 eV by up to 0.04 eV (1%) in six, and a self-consistent density moved five solution energies by up to 0.03 eV (1%). Seventeen metals' vacancies were within 3% of a second program's. The fine mesh's own correction can be 0.6 eV (20 to 60%), so the other methods, which borrow it, aren't wholly independent. The cell's size wasn't tested. Relaxation volumes come from the coarse mesh, and were up to 12% off for five interstitials, and probably about 20% for copper's vacancy, though one doubtful test gave 50%.", "doubts": ["Some of these results are doubtful; see the notes after them."], "host": {"name": "Mo₂C", "structure": "anti-α-PbO₂ type", "space_group": "Pbcn (60)", "r²SCAN lattice constants, Å": [4.728, 6.056, 5.215], "r²SCAN bulk modulus, under a uniform stretch with no relaxation, GPa": 315, "supercell": "144 sites, about 12 Å or more from their images", "formation energy, eV per atom": {"r²SCAN": -0.17, "r²SCAN+rVV10": -0.17, "PBEsol": -0.2, "RPBE": -0.18}, "r²SCAN mean Bader charges, e": {"Mo": 0.77, "C": -1.54}}, "forms": {"as an interstitial": {"solution energy, eV": {"from I₂ gas": {"static": {"r²SCAN": 8.92, "r²SCAN+rVV10": 8.72, "PBEsol": 8.48, "RPBE": 9.07}, "with zero-point energies": {"r²SCAN": 8.95, "r²SCAN+rVV10": 8.75, "PBEsol": 8.51, "RPBE": 9.1}}, "from HI, leaving H₂": {"static": {"r²SCAN": 9.0, "r²SCAN+rVV10": 8.79, "PBEsol": 8.57, "RPBE": 9.11}, "with zero-point energies": {"r²SCAN": 9.03, "r²SCAN+rVV10": 8.81, "PBEsol": 8.6, "RPBE": 9.14}}}, "agreement": "r²SCAN, r²SCAN+rVV10, PBEsol and RPBE put the static solution energy from I₂ gas from 8.48 to 9.07 eV, a spread of 7% of r²SCAN's value.", "log₁₀ of the solubility in this form": {"under I₂": {"100 °C": {"r²SCAN": -126.4, "r²SCAN+rVV10": -123.7, "PBEsol": -120.5, "RPBE": -128.4}, "400 °C": {"r²SCAN": -72.4, "r²SCAN+rVV10": -70.9, "PBEsol": -69.2, "RPBE": -73.6}, "800 °C": {"r²SCAN": -47.3, "r²SCAN+rVV10": -46.4, "PBEsol": -45.3, "RPBE": -48.0}}, "under HI and H₂": {"100 °C": {"r²SCAN": -128.1, "r²SCAN+rVV10": -125.2, "PBEsol": -122.3, "RPBE": -129.6}, "400 °C": {"r²SCAN": -73.6, "r²SCAN+rVV10": -72.0, "PBEsol": -70.4, "RPBE": -74.4}, "800 °C": {"r²SCAN": -48.2, "r²SCAN+rVV10": -47.2, "PBEsol": -46.2, "RPBE": -48.7}}}, "r²SCAN's lowest form": {"form": "The guest lies 1.03 Å from the nearest site, which is one of C. Sites with no atom of their own within 0.7 Å: C (1.0 Å from the guest), Mo (1.2 Å from the guest). An atom of Mo (2.5 Å from the guest) lies off the sites, or shares one. An atom of C (3.1 Å from the guest) lies off the sites, or shares one.", "guest's nearest atoms' distances, Å": {"Mo": [2.45, 2.46, 2.52, 2.67, 2.68, 3.12, 3.17], "C": [2.8, 3.0, 3.13]}, "guest's Bader charge, e": -0.42, "guest's Bader volume, Å³": 19.6, "quanta of the guest's vibrations, meV": [19, 25, 33], "relaxation volume, Å³": 24.6, "strain energy of the fixed cell, eV": 0.33, "atoms around the guest (x y z from it, Å)": "Mo -0.41 -0.53 -2.36; Mo -0.98 1.62 1.56; Mo -0.23 -2.39 0.76; Mo 2.12 0.95 -1.32; Mo 2.09 -0.55 1.58; C 0.87 0.98 2.47; C -1.58 2.52 -0.32; Mo -2.71 0.98 -1.20; C 3.07 -0.59 -0.27; Mo 2.00 -2.14 -1.21; Mo -2.78 -0.60 1.51; C 0.83 1.02 -2.97; Mo -0.35 2.54 -2.08; Mo -0.32 -0.58 3.27; Mo 1.97 2.48 1.44; C -1.53 -2.09 2.35"}, "other low forms": [{"static energy over that form, eV": {"r²SCAN": 0.11, "r²SCAN+rVV10": 0.15, "PBEsol": 0.22, "RPBE": 0.12}, "in r²SCAN": {"form": "The guest lies 1.48 Å from the nearest site, which is one of Mo. Sites with no atom of their own within 0.7 Å: Mo (1.5 Å from the guest), C (1.7 Å from the guest). An atom of Mo (2.5 Å from the guest) lies off the sites, or shares one. An atom of C (3.9 Å from the guest) lies off the sites, or shares one.", "guest's nearest atoms' distances, Å": {"Mo": [2.47, 2.49, 2.5, 2.59, 2.69, 2.97], "C": [2.99, 3.0, 3.13, 3.14]}, "guest's Bader charge, e": -0.39, "guest's Bader volume, Å³": 19.7, "quanta of the guest's vibrations, meV": [22, 26, 30], "relaxation volume, Å³": 27.0, "strain energy of the fixed cell, eV": 0.4, "atoms around the guest (x y z from it, Å)": "Mo -1.04 -2.18 -0.50; Mo -0.55 0.25 2.42; Mo -0.81 2.21 -0.83; Mo 2.08 0.34 -1.50; Mo 1.97 -1.34 1.27; Mo 1.99 1.81 1.26; C 0.66 1.76 -2.33; C 0.75 -2.88 0.39; C 3.11 0.21 0.35; C -1.68 -1.26 -2.33; Mo -2.88 0.23 -1.50; Mo -0.46 0.22 -3.24; C 0.70 3.22 0.32; Mo -2.92 -1.34 1.29"}}]}, "at the C vacancy": {"lone vacancy's formation energy, eV": {"r²SCAN": 1.02, "r²SCAN+rVV10": 1.03, "PBEsol": 1.08, "RPBE": 0.96}, "solution energy, with the making of the vacancy, eV": {"from I₂ gas": {"static": {"r²SCAN": 8.52, "r²SCAN+rVV10": 8.34, "PBEsol": 8.14, "RPBE": 8.66}, "with zero-point energies": {"r²SCAN": 8.56, "r²SCAN+rVV10": 8.37, "PBEsol": 8.17, "RPBE": 8.69}}, "from HI, leaving H₂": {"static": {"r²SCAN": 8.6, "r²SCAN+rVV10": 8.4, "PBEsol": 8.23, "RPBE": 8.69}, "with zero-point energies": {"r²SCAN": 8.63, "r²SCAN+rVV10": 8.43, "PBEsol": 8.26, "RPBE": 8.73}}}, "binding energy, eV": {"static": {"r²SCAN": 1.41, "r²SCAN+rVV10": 1.41, "PBEsol": 1.42, "RPBE": 1.38}, "with zero-point energies": {"r²SCAN": 1.41, "r²SCAN+rVV10": 1.41, "PBEsol": 1.42, "RPBE": 1.37}}, "agreement": "r²SCAN, r²SCAN+rVV10, PBEsol and RPBE put the static binding energy from 1.38 to 1.42 eV, a spread of 3% of r²SCAN's value.", "log₁₀ of the vacancies per host atom that would trap half of the guests": {"100 °C": {"r²SCAN": -19.5, "r²SCAN+rVV10": -19.5, "PBEsol": -19.5, "RPBE": -19.0}, "400 °C": {"r²SCAN": -11.0, "r²SCAN+rVV10": -11.0, "PBEsol": -11.0, "RPBE": -10.7}, "800 °C": {"r²SCAN": -7.0, "r²SCAN+rVV10": -7.0, "PBEsol": -7.0, "RPBE": -6.8}}, "in r²SCAN": {"form": "The guest lies 0.93 Å from the nearest site, which is one of C. Sites with no atom of their own within 0.7 Å: C (0.9 Å from the guest), Mo (1.2 Å from the guest). An atom of Mo (2.5 Å from the guest) lies off the sites, or shares one.", "guest's nearest atoms' distances, Å": {"Mo": [2.46, 2.47, 2.52, 2.6, 2.6, 3.04], "C": [2.74, 3.05]}, "guest's Bader charge, e": -0.45, "guest's Bader volume, Å³": 19.6, "quanta of the guest's vibrations, meV": [21, 26, 32], "relaxation volume, Å³": 20.0, "strain energy of the fixed cell, eV": 0.22, "atoms around the guest (x y z from it, Å)": "Mo 0.55 -0.54 2.34; Mo 1.10 1.59 -1.54; Mo 0.38 -2.38 -0.75; Mo -2.06 0.88 1.32; Mo -2.02 -0.55 -1.55; C -0.74 0.97 -2.46; Mo -1.87 -2.09 1.18; C 1.71 2.50 0.33; C -0.72 1.00 2.95; Mo 2.84 0.97 1.20; Mo 0.49 2.52 2.08; Mo 2.91 -0.60 -1.51; Mo 0.45 -0.59 -3.25; Mo -1.85 2.45 -1.42"}}, "at the Mo vacancy": {"lone vacancy's formation energy, eV": {"r²SCAN": 2.5, "r²SCAN+rVV10": 2.67, "PBEsol": 2.91, "RPBE": 2.43}, "solution energy, with the making of the vacancy, eV": {"from I₂ gas": {"static": {"r²SCAN": 5.44, "r²SCAN+rVV10": 5.23, "PBEsol": 4.97, "RPBE": 5.53}, "with zero-point energies": {"r²SCAN": 5.46, "r²SCAN+rVV10": 5.26, "PBEsol": 4.99, "RPBE": 5.56}}, "from HI, leaving H₂": {"static": {"r²SCAN": 5.51, "r²SCAN+rVV10": 5.3, "PBEsol": 5.06, "RPBE": 5.57}, "with zero-point energies": {"r²SCAN": 5.53, "r²SCAN+rVV10": 5.32, "PBEsol": 5.08, "RPBE": 5.6}}}, "binding energy, eV": {"static": {"r²SCAN": 5.99, "r²SCAN+rVV10": 6.16, "PBEsol": 6.42, "RPBE": 5.96}, "with zero-point energies": {"r²SCAN": 6.0, "r²SCAN+rVV10": 6.17, "PBEsol": 6.43, "RPBE": 5.97}}, "agreement": "r²SCAN, r²SCAN+rVV10, PBEsol and RPBE put the static binding energy from 5.96 to 6.42 eV, a spread of 8% of r²SCAN's value.", "log₁₀ of the vacancies per host atom that would trap half of the guests": {"100 °C": {"r²SCAN": -81.4, "r²SCAN+rVV10": -83.7, "PBEsol": -87.2, "RPBE": -81.0}, "400 °C": {"r²SCAN": -45.3, "r²SCAN+rVV10": -46.6, "PBEsol": -48.6, "RPBE": -45.1}, "800 °C": {"r²SCAN": -28.5, "r²SCAN+rVV10": -29.3, "PBEsol": -30.6, "RPBE": -28.4}}, "in r²SCAN": {"form": "The guest is on a site of Mo, 0.66 Å from its centre. Site with no atom of its own within 0.7 Å: C (1.5 Å from the guest). An atom of C (3.3 Å from the guest) lies off the sites, or shares one.", "guest's nearest atoms' distances, Å": {"Mo": [2.66, 2.67, 2.67, 2.69, 3.06, 3.15, 3.17, 3.18, 3.3], "C": [2.67, 2.7, 3.27, 3.35]}, "guest's Bader charge, e": -0.34, "guest's Bader volume, Å³": 21.0, "quanta of the guest's vibrations, meV": [15, 21, 23], "relaxation volume, Å³": 10.3, "strain energy of the fixed cell, eV": 0.06, "atoms around the guest (x y z from it, Å)": "Mo -2.02 0.49 1.66; Mo -2.07 -1.19 -1.19; Mo 0.39 -2.63 -0.24; C 1.64 0.48 -2.06; Mo 0.39 -1.09 2.43; C 1.64 2.03 0.67; Mo -2.02 2.02 -1.10; Mo 0.46 -1.10 -2.92; Mo 2.76 -1.05 -1.15; Mo 0.44 2.03 2.40; C -3.02 -1.07 0.67; Mo 2.85 0.60 1.56; C -0.73 -2.57 -2.01; Mo 0.40 1.92 -2.89"}}}, "notes_on_the_results": {"doubts": ["This crystal has empty places, and in the lowest interstitial at least one of its atoms has left its own site, which may take a high barrier. The values assume that such an atom stays near, though it may go off altogether and leave the guest with a vacancy. By the quicker settings, the guest in the undisturbed crystal lies about 1.3 eV higher, and would have a higher solution energy, a stronger binding to vacancies and perhaps a lower barrier, by up to that much.", "The fixed cell holds 0.33 eV of strain with the lowest interstitial, and in a larger one its energy would probably be lower by half of that or more."]}, "run_times": ["a perfect crystal, relaxed in r²SCAN in VASP, 4 runs (1 to 12 atoms): 68 to 1,461 s each on 32 vCPUs (AMD EPYC, Intel Xeon).", "a perfect crystal, relaxed in PBEsol in VASP, 3 runs (1 to 12 atoms): 40 to 819 s each on 32 vCPUs (AMD EPYC).", "a perfect crystal, relaxed in RPBE in VASP, 3 runs (1 to 12 atoms): 35 to 902 s each on 32 vCPUs (AMD EPYC, Intel Xeon).", "a perfect crystal, relaxed in r²SCAN+rVV10 in VASP, 3 runs (1 to 12 atoms): 50 to 835 s each on 32 vCPUs (AMD EPYC, Intel Xeon).", "a reference gas, relaxed in r²SCAN in VASP, with its vibrations, 3 runs (2 atoms): 191 to 381 s each on 16 vCPUs (AMD EPYC, Intel Xeon).", "a reference gas, relaxed in PBEsol in VASP, with its vibrations, 3 runs (2 atoms): 65 to 195 s each on 16 vCPUs (AMD EPYC).", "a reference gas, relaxed in RPBE in VASP, with its vibrations, 3 runs (2 atoms): 65 to 102 s each on 16 vCPUs (AMD EPYC).", "a reference gas, relaxed in r²SCAN+rVV10 in VASP, with its vibrations, 3 runs (2 atoms): 435 to 550 s each on 16 vCPUs (AMD EPYC, Intel Xeon).", "single points in r²SCAN and r²SCAN+rVV10 in VASP, with Bader charges by critic2, and r²SCAN's levels on the fine mesh, 13 runs (143 to 145 atoms): 6,615 to 19,229 s each on 32 vCPUs (AMD EPYC, Intel Xeon).", "a PBEsol single point in VASP, on the coarse mesh, 13 runs (143 to 145 atoms): 761 to 2,243 s each on 16 vCPUs (AMD EPYC, Intel Xeon).", "a RPBE single point in VASP, on the coarse mesh, 13 runs (143 to 145 atoms): 1,006 to 3,221 s each on 16 vCPUs (AMD EPYC, Intel Xeon).", "a search for forms and paths with the learned potential PET-OMat-S 1.0, which only proposes structures (145 atoms): 3,306 s on 8 vCPUs (AMD EPYC).", "a search for forms and paths with the learned potential PET-MAD-S 1.6, which only proposes structures (145 atoms): 3,337 s on 8 vCPUs (AMD EPYC).", "the choice of the next runs, with any further paths from the learned potential PET-OMat-S 1.0, 16 runs: 2 to 380 s each on 4 vCPUs (AMD EPYC, Intel Xeon).", "a r²SCAN single point in VASP, to screen a proposed structure, 112 runs (143 to 145 atoms): 1,165 to 5,014 s each on 16 vCPUs (AMD EPYC, Intel Xeon).", "a r²SCAN relaxation in VASP, with the guest's force constants, 6 runs (144 to 145 atoms): 2,284 to 6,550 s each on 32 vCPUs (AMD EPYC, Intel Xeon).", "a r²SCAN search for a saddle in VASP, with the guest's force constants and a descent to its ends, 9 runs (145 atoms): 8,946 to 30,858 s each on 32 vCPUs (AMD EPYC, Intel Xeon).", "PBEsol single points in VASP, with and without spin, 4 runs (144 to 145 atoms): 3,873 to 4,592 s each on 16 vCPUs (AMD EPYC).", "a search for single sites' forms with the learned potential PET-MAD-S 1.6, which only proposes structures, 2 runs (143 atoms): 380 to 701 s each on 4 vCPUs (AMD EPYC, Intel Xeon).", "a search for single sites' forms with the learned potential PET-OMat-S 1.0, which only proposes structures, 2 runs (143 atoms): 536 to 617 s each on 4 vCPUs (AMD EPYC).", "a r²SCAN relaxation in VASP, 2 runs (143 atoms): 2,231 to 2,242 s each on 32 vCPUs (AMD EPYC, Intel Xeon).", "a search for the guest's forms at a vacancy with the learned potential PET-OMat-S 1.0, which only proposes structures, 4 runs (144 atoms): 288 to 640 s each on 8 vCPUs (AMD EPYC, Intel Xeon).", "a search for the guest's forms at a vacancy with the learned potential PET-MAD-S 1.6, which only proposes structures, 2 runs (144 atoms): 264 to 655 s each on 8 vCPUs (AMD EPYC, Intel Xeon)."]}